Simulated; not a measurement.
{"property": "binding of a point defect to a dislocation", "host": "Rh", "host_structure": "fcc", "dislocation": "1/2⟨110⟩ 60° dislocation", "burgers_vector": "1/2⟨110⟩, 2.67 Å long", "line": "⟨110⟩", "glide_plane": "{111}", "defect": "Sc in place of Rh", "series": ["Substitutes for Rh, and its vacancy, at the 1/2⟨110⟩ 60° dislocation in Rh, by defect", "Sc in place of Rh at the dislocations of Rh, by dislocation", "Substitutional Sc at the 1/2⟨110⟩ 60° dislocation in fcc elements, by host"], "definition": "The defect's energy in the perfect crystal less that at its best place found at the core, each over the same cell without it, so that a positive value means attraction. The defect is defined by the atoms added and removed, and may take any shape.", "cell": "A periodic cell of 630 atoms, 8.0 Å long along the line, has two straight dislocations of opposite sign. Each lies 24 Å from the nearest other, and the cell was strained to cancel its mean normal stresses across the line, which leaves shear stresses of up to 1.8 GPa. Like dislocations repeat every 41 Å on a glide plane, which makes a split or spread core narrower than a lone one. One dislocation takes the defect.", "method": "Plane-wave PAW DFT in our DFT code, at 0 K, with no vibrations or spin–orbit coupling. Every run has a cutoff of 330 eV (the middle of its fade, and below the program's default for many elements), with our DFT code's larger frozen core for Rh, and Gaussian smearing of 0.25 eV. PBEsol relaxed the structures, at its own lattice. The values in r²SCAN and RPBE are single points on those, scaled to each one's own volume. Each supercell's energy follows our DFT code's search for lower electronic states, magnetic ones included. The reference is a perfect supercell of 243 atoms with the same length along the line. Forces are under 0.02 eV/Å, with the atoms over 11 Å across the line from the defect held, on a 1×1×2 k-mesh that is shifted by a quarter step. Half-shifted meshes of 2×3×8 and 3×3×8 in the two cells, run from the same moments with no new search, change PBEsol's binding by -0.01 eV, which is added to each method's value. They also decide between places within 0.08 eV.", "search": "At the core the learned potential PET-MAD made 42 relaxations, from unlike sites and from random leaps. DFT relaxed 5 structures: the lowest of those and some sites picked for their strain or bonding. The perfect crystal was searched likewise, with 1 in DFT.", "known_errors": "This kind of calculation narrowly missed its check against measurements. r²SCAN gave 9 of 13 bindings within a factor of 1.5 (median error 18%), while H in Al, N in Fe, O in Ta and Ag in Al were 36 to 70% too weak. Differences between like cases had 13 of 16 signs right, but a median error of 53%, where 50% was allowed. That covers only the hosts Al, Fe, Ni, Cu, Ag, Ta and W. In a test with embedded-atom potentials, this cell bound a vacancy 15% more strongly in Al and 26% more strongly in Cu than a cell over twice as wide. In 5 DFT repeats, a line at least half as long again changed the binding by 0.015 eV (3%) on average. In 11 random cases, a search twice as wide and from another seed changed none by over 0.03 eV (3%). On nine bindings in Al, Cu, Mo and W, eight of them in smaller cells, r²SCAN in VASP differed by 0.012 eV (2%) on average, and by at most 0.035 eV (9%). On 27 in Al, Nb and Ta it differed by 0.029 eV (4%) on average, and most for Fe, whose moments differed too: by 0.12 eV (14%) in Ta, and by 0.23 eV in Nb, where our DFT code found no binding. In 58 tests of r²SCAN, PBEsol and RPBE on small cells, these settings gave forces within 0.5% of those at 600 eV with the default cores.", "binding_energy_eV": {"PBEsol": 0.67, "r²SCAN": 0.65, "RPBE": 0.6}, "agreement": "All find attraction. They span 0.07 eV, or 11% of their mean size.", "by_place": {"about": "PBEsol's binding at each unlike place that it relaxed, on the relaxations' mesh, plus the finer meshes' change of the best place's binding. So the other rows can be 0.1 eV off.", "columns": ["x from the core's middle (Å)", "y", "the clean site's volume (% over the crystal's)", "nearest atoms", "binding (eV)"], "rows": [[-2.7, 1.3, 7.3, "13 Rh at 2.62–3.17 Å", 0.67], [4.7, 1.3, 5.1, "13 Rh at 2.62–3.27 Å", 0.5], [3.1, -11.9, -0.2, "12 Rh at 2.67–2.72 Å", 0.0, "between the dislocations"], [6.0, -0.8, -0.8, "11 Rh at 2.54–2.77 Å", -0.02], [-4.4, -3.1, -3.2, "12 Rh at 2.61–2.74 Å", -0.13]]}, "structures_in_PBEsol": {"about": "Of the main states. Atoms are given in Å from the guest, with z along the line, and at the core y normal to {111}. The crystal's nearest neighbours are 2.67 Å apart. A Löwdin charge depends on its basis, and suits only a comparison of the two places.", "clean_core": {"atoms_unlike_the_crystal's_by_common_neighbour_analysis_in_2.67_ang_of_line": {"hcp": 7, "other": 3}}, "at_the_core": {"ang_from_the_core's_middle": 3.0, "side": "away from the extra half-plane (stretched)", "clean_site's_Voronoi_volume_percent_over_the_crystal's": 7.3, "nearest_atoms": "13 Rh at 2.62–3.17 Å", "ang_off_its_site": 0.06, "host_atoms_that_moved_over_0.3_bonds": 0, "Lowdin_charge_e": 0.34, "moment_added_to_the_cell_muB": 0.0, "atoms": ["Sc 0.00 0.00 0.00", "Rh -0.17 -2.28 1.27", "Rh 0.04 0.01 -2.66", "Rh 0.04 0.01 2.66", "Rh -0.87 2.20 -1.24", "Rh -0.17 -2.29 -1.45", "Rh 1.63 2.18 0.14", "Rh -0.87 2.20 1.46", "Rh 2.57 0.04 -1.32", "Rh 2.57 0.04 1.38", "Rh -2.59 0.10 1.35", "Rh -2.60 0.10 -1.34", "Rh 2.02 -2.16 -0.11", "Rh -2.34 -2.15 -0.06", "Rh 1.58 2.16 -2.52", "Rh 1.58 2.15 2.80", "Rh 2.01 -2.18 2.56", "Rh -3.26 2.28 0.08"]}, "in_the_perfect_crystal": {"nearest_atoms": "12 Rh at 2.67–2.70 Å", "ang_off_its_site": 0.0, "host_atoms_that_moved_over_0.3_bonds": 0, "Lowdin_charge_e": 0.28, "moment_added_to_the_cell_muB": 0.0, "atoms": ["Sc 0.00 0.00 0.00", "Rh 0.00 0.00 -2.67", "Rh 0.00 0.00 2.67", "Rh 0.78 -2.21 -1.35", "Rh 0.78 -2.21 1.35", "Rh -0.78 2.21 -1.35", "Rh -2.34 0.00 -1.35", "Rh -0.78 2.21 1.35", "Rh 2.34 0.00 1.35", "Rh -1.56 -2.21 0.00", "Rh 2.34 0.00 -1.35", "Rh 1.56 2.21 0.00", "Rh -2.34 0.00 1.35", "Rh -1.54 -2.17 -2.66", "Rh 1.54 2.17 2.67", "Rh 1.54 2.17 -2.67", "Rh -1.54 -2.17 2.67", "Rh -3.08 2.18 0.00", "Rh 3.08 -2.18 0.00"]}}, "run_times": ["PBEsol relaxation of the host alone in the dipole's cell, with a search for lower electronic states, in our DFT code (630 atoms): 153 s on one H200.", "a search of a defect's sites and shapes, with the learned potential PET-MAD, 2 runs (243 to 630 atoms): 66 to 210 s each on 16 vCPUs (AMD EPYC, Intel Xeon).", "PBEsol relaxation of the defect in the dipole's cell, with a search for lower electronic states, in our DFT code, 5 runs (630 atoms): 151 to 157 s each on one H200.", "PBEsol single point of the host alone in the dipole's cell, on a finer mesh, in our DFT code (630 atoms): 138 s on one H200.", "PBEsol single point of the defect in the dipole's cell, on a finer mesh, in our DFT code (630 atoms): 170 s on one H200.", "r²SCAN single point of the defect in the dipole's cell, with a search for lower electronic states, in our DFT code (630 atoms): 265 s on one H100.", "r²SCAN single point of the host alone in the dipole's cell, with a search for lower electronic states, in our DFT code (630 atoms): 235 s on one H200.", "RPBE single point of the defect in the dipole's cell, with a search for lower electronic states, in our DFT code (630 atoms): 157 s on one H200.", "RPBE single point of the host alone in the dipole's cell, with a search for lower electronic states, in our DFT code (630 atoms): 135 s on one H200.", "PBEsol relaxation of the host alone in the perfect supercell, with a search for lower electronic states, in our DFT code (243 atoms): 627 s on 16 vCPUs (AMD EPYC).", "PBEsol relaxation of the defect in the perfect supercell, with a search for lower electronic states, in our DFT code (243 atoms): 556 s on 16 vCPUs (AMD EPYC).", "PBEsol single point of the host alone in the perfect supercell, on a finer mesh, in our DFT code (243 atoms): 26 s on one H100.", "PBEsol single point of the defect in the perfect supercell, on a finer mesh, in our DFT code (243 atoms): 29 s on one H200.", "r²SCAN single point of the defect in the perfect supercell, with a search for lower electronic states, in our DFT code (243 atoms): 941 s on 16 vCPUs (AMD EPYC).", "r²SCAN single point of the host alone in the perfect supercell, with a search for lower electronic states, in our DFT code (243 atoms): 1,103 s on 16 vCPUs (AMD EPYC).", "RPBE single point of the defect in the perfect supercell, with a search for lower electronic states, in our DFT code (243 atoms): 507 s on 16 vCPUs (AMD EPYC).", "RPBE single point of the host alone in the perfect supercell, with a search for lower electronic states, in our DFT code (243 atoms): 514 s on 16 vCPUs (AMD EPYC)."]}